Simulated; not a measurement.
{"material": "Fm-3m YSb(100) on I4/mmm Ba₂PbO₄(001)", "family": "metals on semiconductors and insulators", "design": {"substrate": "Ba2PbO4", "film": "YSb", "fit": 1}, "method": "One abrupt interface between two stoichiometric slabs in vacuum, at 0 K, with the film strained to the substrate. Indices are on the axes of each space group's standard setting. Each crystal was relaxed beforehand in r²SCAN+rVV10 in VASP. The learned potential PET-MAD ranked its faces and endings, and with D3 chose the arrangement, and but for magnetic metals and some other magnets set the film's thinning and inner displacements and each slab's far face, which DFT holds as they are. r²SCAN+rVV10 in our DFT code (PAW, 480 eV, dipole correction) relaxed up to 6 Å on each side of the interface, and the same atoms of each slab alone, for up to three pairs of endings. The values are those of the pair with the highest work of separation less the cost of its two cuts, which is the potential's less what the bare slabs gain in DFT. Band edges are those of the unstrained bulk crystals in HSE06, plus any spin–orbit shift from r²SCAN in VASP, lined up by the atoms' potentials in each slab's middle, and followed to the interface along any field there.", "check_against_measurements": {"summary": "The barriers were compared with published measurements on 249 pairs, whatever face was measured and with a pair's two barriers related by its measured gap, and were 0.45 eV off for electrons and 0.53 for holes (root mean square), with the largest misses on wide gaps. Their differences between two substrates under one metal beat predicting none, though for electrons only narrowly without the gaps of over 5 eV, but those between two metals on one substrate didn't: they were 0.44 eV off against 0.38, though 70% of those measured at 0.2 eV or more had the right sign. The works were compared with those of 62 pairs, mostly from liquid drops on ceramics or glass and then raised by 28% (the median by which the solid metals' calculated surface energies exceed their liquids' measured surface tensions), and were 0.76 J/m² too high on average, most of all on nitrides, SiC and diamond, and their differences were worse than predicting none (1.04 against 0.54 J/m²). The dipole is unchecked. Where two metals' barriers were calculated to differ by 0.65 eV or more, the measured difference was typically a third of that, so a ranking of metals is the calculation's, and may not hold in real contacts. The 25 electron barriers that were calculated at 0.6 eV or less, with 1.5 eV or more for holes, were 0.5 eV too low on average. About a fifth of the library was added after this comparison: most of its magnets, ordered alloys and semimetals, every crystal of over 24 atoms, and those with Pr, Nd or a noble gas. Eleven electron barriers with those metals, seven of them Cr's, were then 0.77 eV off, or 0.43 without Cr on BN, which was 2.2 eV too low. Three more were stopped unfinished.", "properties": {"electron barrier": {"bar": "missed, with an error in a change of substrate of 0.63 eV, against a bar of 0.40 and 1.31 for predicting no change", "least_change_taken_as_resolved": "0.65 eV"}, "hole barrier": {"bar": "missed, with an error in a change of substrate of 0.80 eV, against a bar of 0.40 and 1.71 for predicting no change", "least_change_taken_as_resolved": "0.8 eV"}}, "failed": {"a barrier's change between two metals on one substrate": "an error of 0.44 eV, against a bar of 0.40 and 0.38 for predicting no change", "work of separation": "an error in a change of 1.04 J/m², against a bar of 0.45 and 0.54 for predicting no change"}}, "known_limit": "Against measurements of liquid metals on crystals with a gap, this method's works of separation did worse than predicting no change. They are those of ideal, clean faces, and can be many times the measured ones, above all on diamond, SiC and nitrides. Our DFT code often warns that a k-mesh, which is shifted off Γ, lacks the crystal's symmetry. For 107 bulk crystals with that warning, the HSE06 gaps were within 0.1 eV of VASP's. Its effect on the slabs is untested.", "warnings": ["Nothing tests how far the two crystals would react in time, or whether this interface could be grown. Other faces, endings or oxygen contents can give very different values."], "caution": "Some of these results are doubtful; see the notes after them.", "substrate": {"formula": "Ba2PbO4", "space_group": "I4/mmm", "lattice_lengths_A": [4.31, 4.31, 13.245], "face": "(001)", "cells_in_the_ending": 1, "outer_planes_before_relaxing": "BaO, PbO₂ at 2.2 Å", "on_the_relaxed_bare_face": "each element's outermost atom lies at a depth of 0.0 Å for O, 0.2 Å for Ba and 2.1 Å for Pb", "hse06_gap_eV": 2.41, "r2scan_rvv10_gap_without_spin_orbit_coupling_eV": 1.74, "spin_orbit_coupling_included": true, "bare_ionisation_energy_eV": 4.88, "bare_electron_affinity_eV": 2.47}, "film": {"formula": "YSb", "space_group": "Fm-3m", "lattice_lengths_A": [6.192, 6.192, 6.192], "face": "(100)", "cells_in_the_ending": 1, "outer_planes_before_relaxing": "YSb, YSb at 3.1 Å", "on_the_relaxed_bare_face": "each element's outermost atom lies at a depth of 0.0 Å for Sb and 0.2 Å for Y", "note": "The lattice lengths are the unstrained crystal's, and the bare levels the strained film's.", "bare_work_function_eV": 4.08}, "fit": "1 cell of YSb(100) on 1 of Ba₂PbO₄(001), with [01-1] along [010], in 18.6 Å² and 29 atoms; the film is strained by −1.6% and −1.6% in the plane and +0.5% along its normal", "values": {"electron_barrier_eV": -0.03, "hole_barrier_eV": 2.44, "work_of_separation_J_per_m2": 1.65, "shortest_distance_across_A": 2.08, "interface_dipole_eV": 1.64}, "standard_errors": {"electron_barrier_eV": 0.2, "hole_barrier_eV": 0.2, "interface_dipole_eV": 0.2}, "definitions": {"electron_barrier_eV": "The substrate's conduction edge less the Fermi level.", "hole_barrier_eV": "The Fermi level less the substrate's valence edge.", "work_of_separation_J_per_m2": "The energy to part the interface into two relaxed slabs, with the film still strained.", "shortest_distance_across_A": "The shortest distance between an atom of the substrate and one of the film.", "interface_dipole_eV": "How far joining raises the film's levels against the substrate's, from where a common vacuum level puts them.", "standard_errors": "Rough allowances for tied endings, a field in a slab, charge in r²SCAN's bands or a semimetal's gap on the k-mesh. They aren't statistical, and leave out the method's own error."}, "search": ["the learned potential PET-MAD, with D3's dispersion, relaxed 32 placings, and has a work of separation of 1.92 J/m² for this one", "Ba₂PbO₄ ends, before relaxing and in one cell of its face, in BaO, PbO₂ at 2.2 Å", "YSb ends, before relaxing and in one cell of its face, in YSb, YSb at 3.1 Å"], "other_endings": [], "bonding": "shortest distance across 2.08 Å (Y–O, the film's atom first); contacts within 1.17 times their covalent radii and 0.7 Å of both atoms' shortest: Y–O 5.4 per nm² at 2.08 Å, Sb–Ba 5.4 per nm² at 3.33 Å", "structure": {"cell_A": [[4.31, 0.0, 0.0], [0.0, 4.31, 0.0], [0.0, 0.0, 43.2]], "symbols": "O Ba Pb O O Ba O O Ba Pb O O Ba O O Ba Pb O O Ba O Y Sb Y Sb Y Sb Y Sb", "substrate_atoms": 21, "positions_from_the_learned_potential_A": [[4.3, 0.0, 6.59], [2.15, 2.15, 6.81], [4.31, 0.0, 8.72], [2.15, 4.31, 8.71], [4.3, 2.16, 8.71], [2.15, 2.15, 10.64], [4.31, 0.01, 10.88], [2.16, 2.16, 13.18], [4.31, 4.31, 13.42], [2.16, 2.16, 15.34], [4.31, 2.16, 15.34], [2.16, 4.31, 15.34], [0.0, 0.0, 17.25], [2.16, 2.16, 17.5], [4.31, 0.0, 19.81], [2.16, 2.15, 19.99], [0.0, 4.31, 21.98], [2.16, 4.31, 22.14], [0.01, 2.15, 22.14], [2.16, 2.15, 23.89], [4.3, 4.3, 24.56], [2.14, 2.14, 36.33], [4.3, 4.3, 36.61], [4.3, 4.3, 33.42], [2.15, 2.14, 33.34], [2.15, 2.14, 30.26], [4.3, 4.3, 30.31], [4.3, 4.3, 26.62], [2.15, 2.15, 27.24]], "relaxed_positions_A": [[4.3, 0.0, 6.59], [2.15, 2.15, 6.81], [4.31, 0.0, 8.72], [2.15, 4.31, 8.71], [4.3, 2.16, 8.71], [2.15, 2.15, 10.64], [4.31, 0.01, 10.88], [2.16, 2.16, 13.18], [4.31, 4.31, 13.42], [2.16, 2.16, 15.34], [4.31, 2.16, 15.34], [2.16, 4.31, 15.34], [0.0, 0.0, 17.25], [2.16, 2.16, 17.5], [4.31, 0.0, 19.78], [2.16, 2.15, 20.03], [0.0, 4.31, 21.99], [2.15, 4.31, 22.1], [0.0, 2.15, 22.1], [2.16, 2.15, 23.91], [4.3, 4.31, 24.56], [2.14, 2.15, 36.33], [4.3, 4.3, 36.61], [4.3, 4.3, 33.42], [2.15, 2.14, 33.34], [2.15, 2.15, 30.25], [4.3, 4.3, 30.26], [4.3, 4.31, 26.64], [2.15, 2.15, 27.24]], "largest_force_eV_per_A": 0.007}, "notes_on_the_results": {"warnings": ["The Fermi level has reached r²SCAN's own conduction band, whose carriers hold it back, so the barriers are less sure. The edges are read just behind the relaxed atoms.", "A negative barrier's size isn't reliable, since the edges were corrected after the charge had settled, and the k-mesh misses the band's extremum. It means that there is little or no barrier, and that the other is about the gap.", "YSb has few states at its Fermi level, which its faces, strain or doping can therefore move, and it's calculated without spin–orbit coupling."]}, "run_times": ["structure search with the learned potential PET-MAD and D3 (29 atoms): 102 s on 16 vCPUs (AMD EPYC).", "r²SCAN+rVV10 potentials and edges of a bulk crystal in our DFT code (7 atoms): 9 s on 16 vCPUs (Intel Xeon).", "HSE06 band edges of a bulk crystal in our DFT code (7 atoms): 12 s on 16 vCPUs (Intel Xeon).", "r²SCAN+rVV10 relaxation of a slab in our DFT code, 3 runs (8 to 29 atoms): 13 to 51 s each on 16 vCPUs (AMD EPYC, Intel Xeon).", "r²SCAN+rVV10 single point of a slab in our DFT code, 3 runs (8 to 29 atoms): 13 to 102 s each on 16 vCPUs (AMD EPYC)."]}